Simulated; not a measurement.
{"material": "P6₃/mmc Tm(10-10) on Fm-3m LiH(100)", "family": "metals on semiconductors and insulators", "design": {"substrate": "LiH", "film": "Tm", "fit": 1}, "method": "One abrupt interface between two stoichiometric slabs in vacuum, at 0 K, with the film strained to the substrate. Indices are on the axes of each space group's standard setting. Each crystal was relaxed beforehand in r²SCAN+rVV10 in VASP. The learned potential PET-MAD ranked its faces and endings, and with D3 chose the arrangement, and but for magnetic metals and some other magnets set the film's thinning and inner displacements and each slab's far face, which DFT holds as they are. r²SCAN+rVV10 in our DFT code (PAW, 480 eV, dipole correction) relaxed up to 6 Å on each side of the interface, and the same atoms of each slab alone, for up to three pairs of endings. The values are those of the pair with the highest work of separation less the cost of its two cuts, which is the potential's less what the bare slabs gain in DFT. Band edges are those of the unstrained bulk crystals in HSE06, plus any spin–orbit shift from r²SCAN in VASP, lined up by the atoms' potentials in each slab's middle, and followed to the interface along any field there.", "check_against_measurements": {"summary": "The barriers were compared with published measurements on 249 pairs, whatever face was measured and with a pair's two barriers related by its measured gap, and were 0.45 eV off for electrons and 0.53 for holes (root mean square), with the largest misses on wide gaps. Their differences between two substrates under one metal beat predicting none, though for electrons only narrowly without the gaps of over 5 eV, but those between two metals on one substrate didn't: they were 0.44 eV off against 0.38, though 70% of those measured at 0.2 eV or more had the right sign. The works were compared with those of 62 pairs, mostly from liquid drops on ceramics or glass and then raised by 28% (the median by which the solid metals' calculated surface energies exceed their liquids' measured surface tensions), and were 0.76 J/m² too high on average, most of all on nitrides, SiC and diamond, and their differences were worse than predicting none (1.04 against 0.54 J/m²). The dipole is unchecked. Where two metals' barriers were calculated to differ by 0.65 eV or more, the measured difference was typically a third of that, so a ranking of metals is the calculation's, and may not hold in real contacts. The 25 electron barriers that were calculated at 0.6 eV or less, with 1.5 eV or more for holes, were 0.5 eV too low on average. About a fifth of the library was added after this comparison: most of its magnets, ordered alloys and semimetals, every crystal of over 24 atoms, and those with Pr, Nd or a noble gas. Eleven electron barriers with those metals, seven of them Cr's, were then 0.77 eV off, or 0.43 without Cr on BN, which was 2.2 eV too low. Three more were stopped unfinished.", "properties": {"electron barrier": {"bar": "missed, with an error in a change of substrate of 0.63 eV, against a bar of 0.40 and 1.31 for predicting no change", "least_change_taken_as_resolved": "0.65 eV"}, "hole barrier": {"bar": "missed, with an error in a change of substrate of 0.80 eV, against a bar of 0.40 and 1.71 for predicting no change", "least_change_taken_as_resolved": "0.8 eV"}}, "failed": {"a barrier's change between two metals on one substrate": "an error of 0.44 eV, against a bar of 0.40 and 0.38 for predicting no change", "work of separation": "an error in a change of 1.04 J/m², against a bar of 0.45 and 0.54 for predicting no change"}}, "known_limit": "Against measurements of liquid metals on crystals with a gap, this method's works of separation did worse than predicting no change. They are those of ideal, clean faces, and can be many times the measured ones, above all on diamond, SiC and nitrides. Where our DFT code holds a lanthanide's 4f shell in the core, it uses pslibrary's PAW files with an added f projector. That projector was set by agreement with VASP, so a repeat in VASP isn't wholly independent. Our DFT code often warns that a k-mesh, which is shifted off Γ, lacks the crystal's symmetry. For 107 bulk crystals with that warning, the HSE06 gaps were within 0.1 eV of VASP's. Its effect on the slabs is untested.", "warnings": ["The 4f electrons of Tm are held in the core, as for a trivalent atom, by pslibrary's PAW files with an added f projector that was set by agreement with VASP.", "Nothing tests how far the two crystals would react in time, or whether this interface could be grown. Other faces, endings or oxygen contents can give very different values."], "substrate": {"formula": "LiH", "space_group": "Fm-3m", "lattice_lengths_A": [3.991, 3.991, 3.991], "face": "(100)", "cells_in_the_ending": 1, "outer_planes_before_relaxing": "LiH, LiH at 2.0 Å", "on_the_relaxed_bare_face": "each element's outermost atom lies at a depth of 0.0 Å for H and 0.0 Å for Li", "hse06_gap_eV": 3.96, "r2scan_rvv10_gap_without_spin_orbit_coupling_eV": 3.59, "spin_orbit_coupling_included": false, "bare_ionisation_energy_eV": 5.19, "bare_electron_affinity_eV": 1.22}, "film": {"formula": "Tm", "space_group": "P6_3/mmc", "lattice_lengths_A": [3.548, 3.548, 5.491], "face": "(10-10)", "cells_in_the_ending": 1, "outer_planes_before_relaxing": "Tm, Tm at 1.0 Å", "note": "The lattice lengths are the unstrained crystal's, and the bare levels the strained film's.", "bare_work_function_eV": 3.58}, "fit": "5 cells of Tm(10-10) on 12 of LiH(100), with [2-42-3] along [01-2], in 95.6 Å² and 256 atoms; the film is strained by +0.6% and −2.5% in the plane and +0.6% along its normal", "values": {"electron_barrier_eV": 0.97, "hole_barrier_eV": 3.0, "work_of_separation_J_per_m2": 0.67, "shortest_distance_across_A": 2.36, "interface_dipole_eV": 1.39}, "standard_errors": {}, "definitions": {"electron_barrier_eV": "The substrate's conduction edge less the Fermi level.", "hole_barrier_eV": "The Fermi level less the substrate's valence edge.", "work_of_separation_J_per_m2": "The energy to part the interface into two relaxed slabs, with the film still strained.", "shortest_distance_across_A": "The shortest distance between an atom of the substrate and one of the film.", "interface_dipole_eV": "How far joining raises the film's levels against the substrate's, from where a common vacuum level puts them."}, "search": ["the learned potential PET-MAD, with D3's dispersion, relaxed 32 placings, and has a work of separation of 0.73 J/m² for this one", "LiH ends, before relaxing and in one cell of its face, in LiH, LiH at 2.0 Å", "Tm ends, before relaxing and in one cell of its face, in Tm, Tm at 1.0 Å", "the potential has no spin, and was given Y in place of Tm"], "other_endings": [], "bonding": "shortest distance across 2.36 Å (Tm–H, the film's atom first); contacts within 1.17 times their covalent radii and 0.7 Å of both atoms' shortest: Tm–H 9.4 per nm² at 2.36–2.52 Å, Tm–Li 9.4 per nm² at 2.82–3.66 Å", "structure": {"cell_A": [[2.822, 8.466, 0.0], [-11.288, 0.0, 0.0], [0.0, 0.0, 43.2]], "symbols": "Li H Li H Li H Li H Li H Li H Li H Li H Li H Li H Li H Li H Li H Li H Li H Li H Li H Li H Li H Li H Li H Li H Li H Li H Li H Li H Li H Li H Li H Li H Li H Li H Li H Li H Li H Li H Li H Li H Li H Li H Li H Li H Li H Li H Li H Li H Li H Li H Li H Li H Li H Li H Li H Li H Li H Li H Li H Li H Li H Li H Li H Li H Li H Li H Li H Li H Li H Li H Li H Li H Li H Li H Li H Li H Li H Li H Li H Li H Li H Li H Li H Li H Li H Li H Li H Li H Li H Li H Li H Li H Li H Li H Li H Li H Li H Li H Li H Li H Li H Li H Li H Li H Li H Li H Li H Li H Li H Li H Tm Tm Tm Tm Tm Tm Tm Tm Tm Tm Tm Tm Tm Tm Tm Tm Tm Tm Tm Tm Tm Tm Tm Tm Tm Tm Tm Tm Tm Tm Tm Tm Tm Tm Tm Tm Tm Tm Tm Tm", "substrate_atoms": 216, "positions_from_the_learned_potential_A": [[-5.65, 8.46, 7.08], [-7.05, 1.41, 7.02], [-7.06, 1.41, 9.0], [-8.46, 0.0, 9.01], [-5.64, 2.82, 10.99], [-7.06, 1.41, 10.99], [-7.06, 1.41, 12.98], [-8.47, 2.82, 12.98], [-8.47, 0.0, 14.98], [-7.06, 1.41, 14.98], [-7.06, 1.41, 16.97], [-5.64, 0.0, 16.97], [-8.48, 0.0, 18.93], [-7.06, 1.4, 18.97], [-7.1, 1.4, 20.88], [-8.47, 0.03, 21.02], [-5.38, 8.29, 23.41], [-6.67, 1.1, 23.38], [-8.47, 2.82, 7.08], [-7.05, 4.23, 7.02], [-7.06, 4.23, 9.0], [-8.46, 2.82, 9.01], [-5.64, 5.64, 10.99], [-7.06, 4.23, 10.99], [-7.06, 4.23, 12.98], [-8.47, 5.64, 12.98], [-8.47, 2.82, 14.98], [-7.06, 4.23, 14.98], [-7.06, 4.23, 16.97], [-5.64, 2.82, 16.97], [-8.47, 2.82, 18.92], [-7.06, 4.21, 18.98], [-7.06, 4.19, 20.93], [-8.45, 2.79, 21.04], [-8.76, 2.97, 23.35], [-6.93, 4.0, 23.23], [-8.47, 5.64, 7.08], [-7.05, 7.06, 7.02], [-7.06, 7.06, 9.0], [-8.46, 5.64, 9.01], [-5.64, 8.47, 10.99], [-7.06, 7.06, 10.99], [-7.06, 7.06, 12.98], [-8.47, 8.47, 12.98], [-8.47, 5.64, 14.98], [-7.06, 7.06, 14.98], [-7.06, 7.06, 16.97], [-5.64, 5.64, 16.97], [-8.45, 5.66, 18.94], [-7.05, 7.06, 18.98], [-7.04, 7.07, 20.93], [-8.4, 5.66, 20.99], [-8.56, 5.65, 22.94], [-7.14, 7.12, 23.23], [-2.82, 8.46, 7.08], [-4.23, 1.41, 7.02], [-4.23, 1.41, 9.0], [-5.64, 0.0, 9.01], [-2.82, 2.82, 10.99], [-4.23, 1.41, 10.99], [-4.23, 1.41, 12.98], [-5.64, 2.82, 12.98], [-5.64, 0.0, 14.98], [-4.23, 1.41, 14.98], [-4.23, 1.41, 16.97], [-2.82, 0.0, 16.97], [-2.83, 8.47, 18.9], [-4.23, 1.41, 18.95], [-4.17, 1.35, 20.89], [-2.77, 8.42, 20.82], [-2.85, 8.22, 22.56], [-4.26, 1.16, 23.11], [-5.65, 2.82, 7.08], [-4.23, 4.23, 7.02], [-4.23, 4.23, 9.0], [-5.64, 2.82, 9.01], [-2.82, 5.64, 10.99], [-4.23, 4.23, 10.99], [-4.23, 4.23, 12.98], [-5.64, 5.64, 12.98], [-5.64, 2.82, 14.98], [-4.23, 4.23, 14.98], [-4.23, 4.23, 16.97], [-2.82, 2.82, 16.97], [-5.65, 2.8, 18.93], [-4.24, 4.22, 18.97], [-4.23, 4.17, 20.91], [-5.66, 2.72, 20.96], [-5.55, 2.69, 22.82], [-4.26, 4.16, 22.76], [-5.65, 5.64, 7.08], [-4.23, 7.06, 7.02], [-4.23, 7.06, 9.0], [-5.64, 5.64, 9.01], [-2.82, 8.47, 10.99], [-4.23, 7.06, 10.99], [-4.23, 7.06, 12.98], [-5.64, 8.47, 12.98], [-5.64, 5.64, 14.98], [-4.23, 7.06, 14.98], [-4.23, 7.06, 16.97], [-2.82, 5.64, 16.97], [-5.66, 5.62, 18.93], [-4.25, 7.04, 18.95], [-4.32, 7.01, 20.85], [-5.69, 5.6, 20.98], [-5.54, 5.6, 22.98], [-4.23, 6.98, 22.66], [-0.0, 8.46, 7.08], [-1.41, 1.41, 7.02], [-1.41, 1.41, 9.0], [-2.82, 0.0, 9.01], [-0.0, 2.82, 10.99], [-1.41, 1.41, 10.99], [-1.41, 1.41, 12.98], [-2.82, 2.82, 12.98], [-2.82, 0.0, 14.98], [-1.41, 1.41, 14.98], [-1.41, 1.41, 16.97], [-0.0, 0.0, 16.97], [-2.8, 0.02, 18.91], [-1.4, 1.42, 18.96], [-1.45, 1.46, 20.91], [-2.83, 0.01, 20.92], [-2.6, 0.03, 23.42], [-1.31, 1.59, 23.18], [-2.82, 2.82, 7.08], [-1.41, 4.23, 7.02], [-1.41, 4.23, 9.0], [-2.82, 2.82, 9.01], [-0.0, 5.64, 10.99], [-1.41, 4.23, 10.99], [-1.41, 4.23, 12.98], [-2.82, 5.64, 12.98], [-2.82, 2.82, 14.98], [-1.41, 4.23, 14.98], [-1.41, 4.23, 16.97], [-0.0, 2.82, 16.97], [-2.83, 2.82, 18.92], [-1.42, 4.25, 18.94], [-1.45, 4.28, 20.82], [-2.8, 2.81, 20.99], [-2.97, 2.85, 23.32], [-1.33, 4.49, 23.28], [-2.82, 5.64, 7.08], [-1.41, 7.06, 7.02], [-1.41, 7.06, 9.0], [-2.82, 5.64, 9.01], [-0.0, 8.47, 10.99], [-1.41, 7.06, 10.99], [-1.41, 7.06, 12.98], [-2.82, 8.47, 12.98], [-2.82, 5.64, 14.98], [-1.41, 7.06, 14.98], [-1.41, 7.06, 16.97], [-0.0, 5.64, 16.97], [-2.84, 5.64, 18.9], [-1.4, 7.05, 18.91], [-1.36, 7.05, 20.73], [-2.78, 5.66, 20.94], [-3.0, 5.62, 22.86], [-1.7, 7.08, 23.68], [2.82, 8.46, 7.08], [-9.88, 1.41, 7.02], [-9.88, 1.41, 9.0], [-11.29, 0.0, 9.01], [-8.47, 2.82, 10.99], [-9.88, 1.41, 10.99], [-9.88, 1.41, 12.98], [-0.0, 2.82, 12.98], [0.0, 0.0, 14.98], [-9.88, 1.41, 14.98], [-9.88, 1.41, 16.97], [-8.47, 0.0, 16.97], [-11.28, 0.02, 18.93], [-9.87, 1.42, 18.98], [-9.85, 1.43, 20.93], [-11.26, 0.07, 20.97], [-0.03, 0.04, 22.82], [-10.22, 1.66, 23.26], [-0.0, 2.82, 7.08], [-9.88, 4.23, 7.02], [1.41, 4.23, 9.0], [0.0, 2.82, 9.01], [-8.47, 5.64, 10.99], [1.41, 4.23, 10.99], [1.41, 4.23, 12.98], [0.0, 5.64, 12.98], [-0.0, 2.82, 14.98], [1.41, 4.23, 14.98], [1.41, 4.23, 16.97], [-8.47, 2.82, 16.97], [-0.0, 2.83, 18.92], [-9.86, 4.25, 18.96], [-9.82, 4.27, 20.87], [-0.04, 2.88, 20.9], [-0.01, 3.11, 22.68], [1.4, 4.33, 22.68], [-0.0, 5.64, 7.08], [1.41, 7.06, 7.02], [1.41, 7.06, 9.0], [0.0, 5.64, 9.01], [2.82, 8.47, 10.99], [1.41, 7.06, 10.99], [1.41, 7.06, 12.98], [-0.0, 8.47, 12.98], [-0.0, 5.64, 14.98], [1.41, 7.06, 14.98], [1.41, 7.06, 16.97], [-8.47, 5.64, 16.97], [0.02, 5.65, 18.9], [1.43, 7.07, 18.97], [1.4, 7.13, 20.9], [-0.04, 5.69, 20.95], [0.2, 5.73, 22.88], [1.44, 7.14, 22.76], [-2.76, 1.21, 36.18], [-0.79, 3.75, 35.01], [0.62, 7.99, 33.03], [-0.22, 2.06, 31.92], [-2.77, 1.22, 29.82], [-0.78, 3.74, 28.6], [0.65, 7.97, 26.69], [-0.23, 1.93, 25.27], [-5.02, 7.99, 36.18], [-5.87, 2.06, 35.01], [-4.46, 6.29, 33.03], [-5.3, 0.37, 31.92], [-5.04, 7.99, 29.78], [-5.86, 2.04, 28.62], [-4.47, 6.34, 26.61], [-5.22, 0.44, 25.18], [1.19, 6.29, 36.18], [-10.95, 0.37, 35.01], [-9.54, 4.6, 33.03], [-7.56, 7.14, 31.92], [1.18, 6.29, 29.76], [-10.95, 0.39, 28.65], [-9.57, 4.57, 26.56], [-7.52, 7.12, 25.56], [-3.89, 4.6, 36.18], [-1.92, 7.14, 35.01], [-3.33, 2.91, 33.03], [-1.35, 5.45, 31.92], [-3.89, 4.6, 29.74], [-1.93, 7.16, 28.6], [-3.34, 2.88, 26.67], [-1.4, 5.46, 25.45], [-8.97, 2.91, 36.18], [-7.0, 5.45, 35.01], [-8.41, 1.21, 33.03], [-6.43, 3.75, 31.92], [-8.96, 2.91, 29.78], [-7.01, 5.45, 28.65], [-8.4, 1.22, 26.67], [-6.49, 3.82, 25.52]], "relaxed_positions_A": [[-5.65, 8.46, 7.08], [-7.05, 1.41, 7.02], [-7.06, 1.41, 9.0], [-8.46, 0.0, 9.01], [-5.64, 2.82, 10.99], [-7.06, 1.41, 10.99], [-7.06, 1.41, 12.98], [-8.47, 2.82, 12.98], [-8.47, 0.0, 14.98], [-7.06, 1.41, 14.98], [-7.06, 1.41, 16.97], [-5.64, 0.0, 16.97], [-8.48, -0.01, 18.97], [-7.05, 1.4, 18.97], [-7.1, 1.39, 20.92], [-8.47, 0.02, 20.98], [-5.34, 8.25, 23.58], [-6.67, 1.12, 23.6], [-8.47, 2.82, 7.08], [-7.05, 4.23, 7.02], [-7.06, 4.23, 9.0], [-8.46, 2.82, 9.01], [-5.64, 5.64, 10.99], [-7.06, 4.23, 10.99], [-7.06, 4.23, 12.98], [-8.47, 5.64, 12.98], [-8.47, 2.82, 14.98], [-7.06, 4.23, 14.98], [-7.06, 4.23, 16.97], [-5.64, 2.82, 16.97], [-8.47, 2.83, 18.97], [-7.05, 4.22, 18.98], [-7.07, 4.19, 21.01], [-8.45, 2.79, 20.97], [-8.8, 3.0, 23.58], [-6.94, 4.08, 23.38], [-8.47, 5.64, 7.08], [-7.05, 7.06, 7.02], [-7.06, 7.06, 9.0], [-8.46, 5.64, 9.01], [-5.64, 8.47, 10.99], [-7.06, 7.06, 10.99], [-7.06, 7.06, 12.98], [-8.47, 8.47, 12.98], [-8.47, 5.64, 14.98], [-7.06, 7.06, 14.98], [-7.06, 7.06, 16.97], [-5.64, 5.64, 16.97], [-8.45, 5.66, 18.98], [-7.06, 7.06, 18.99], [-7.04, 7.06, 21.01], [-8.42, 5.65, 21.0], [-8.6, 5.68, 23.08], [-7.16, 7.06, 23.36], [-2.82, 8.46, 7.08], [-4.23, 1.41, 7.02], [-4.23, 1.41, 9.0], [-5.64, 0.0, 9.01], [-2.82, 2.82, 10.99], [-4.23, 1.41, 10.99], [-4.23, 1.41, 12.98], [-5.64, 2.82, 12.98], [-5.64, 0.0, 14.98], [-4.23, 1.41, 14.98], [-4.23, 1.41, 16.97], [-2.82, 0.0, 16.97], [-2.83, 8.46, 18.94], [-4.24, 1.41, 18.96], [-4.17, 1.36, 20.98], [-2.79, 8.42, 20.92], [-2.83, 8.23, 22.71], [-4.26, 1.2, 23.22], [-5.65, 2.82, 7.08], [-4.23, 4.23, 7.02], [-4.23, 4.23, 9.0], [-5.64, 2.82, 9.01], [-2.82, 5.64, 10.99], [-4.23, 4.23, 10.99], [-4.23, 4.23, 12.98], [-5.64, 5.64, 12.98], [-5.64, 2.82, 14.98], [-4.23, 4.23, 14.98], [-4.23, 4.23, 16.97], [-2.82, 2.82, 16.97], [-5.64, 2.81, 18.97], [-4.25, 4.22, 18.96], [-4.2, 4.18, 20.98], [-5.67, 2.73, 21.02], [-5.54, 2.68, 22.94], [-4.24, 4.12, 22.8], [-5.65, 5.64, 7.08], [-4.23, 7.06, 7.02], [-4.23, 7.06, 9.0], [-5.64, 5.64, 9.01], [-2.82, 8.47, 10.99], [-4.23, 7.06, 10.99], [-4.23, 7.06, 12.98], [-5.64, 8.47, 12.98], [-5.64, 5.64, 14.98], [-4.23, 7.06, 14.98], [-4.23, 7.06, 16.97], [-2.82, 5.64, 16.97], [-5.66, 5.62, 18.98], [-4.25, 7.04, 18.95], [-4.29, 6.99, 20.94], [-5.7, 5.61, 20.99], [-5.56, 5.56, 23.09], [-4.24, 6.97, 22.75], [-0.0, 8.46, 7.08], [-1.41, 1.41, 7.02], [-1.41, 1.41, 9.0], [-2.82, 0.0, 9.01], [0.0, 2.82, 10.99], [-1.41, 1.41, 10.99], [-1.41, 1.41, 12.98], [-2.82, 2.82, 12.98], [-2.82, 0.0, 14.98], [-1.41, 1.41, 14.98], [-1.41, 1.41, 16.97], [0.0, 0.0, 16.97], [-2.8, 0.02, 18.94], [-1.4, 1.42, 18.96], [-1.45, 1.46, 20.98], [-2.84, 0.01, 20.89], [-2.65, 0.05, 23.51], [-1.32, 1.62, 23.24], [-2.82, 2.82, 7.08], [-1.41, 4.23, 7.02], [-1.41, 4.23, 9.0], [-2.82, 2.82, 9.01], [0.0, 5.64, 10.99], [-1.41, 4.23, 10.99], [-1.41, 4.23, 12.98], [-2.82, 5.64, 12.98], [-2.82, 2.82, 14.98], [-1.41, 4.23, 14.98], [-1.41, 4.23, 16.97], [0.0, 2.82, 16.97], [-2.83, 2.82, 18.96], [-1.41, 4.24, 18.95], [-1.46, 4.29, 20.88], [-2.8, 2.82, 20.92], [-2.94, 2.83, 23.5], [-1.34, 4.52, 23.45], [-2.82, 5.64, 7.08], [-1.41, 7.06, 7.02], [-1.41, 7.06, 9.0], [-2.82, 5.64, 9.01], [0.0, 8.47, 10.99], [-1.41, 7.06, 10.99], [-1.41, 7.06, 12.98], [-2.82, 8.47, 12.98], [-2.82, 5.64, 14.98], [-1.41, 7.06, 14.98], [-1.41, 7.06, 16.97], [0.0, 5.64, 16.97], [-2.85, 5.63, 18.94], [-1.41, 7.05, 18.92], [-1.38, 7.03, 20.78], [-2.79, 5.65, 20.94], [-3.07, 5.57, 23.18], [-1.66, 7.12, 23.9], [2.82, 8.46, 7.08], [-9.88, 1.41, 7.02], [-9.88, 1.41, 9.0], [-11.29, 0.0, 9.01], [-8.47, 2.82, 10.99], [-9.88, 1.41, 10.99], [-9.88, 1.41, 12.98], [0.0, 2.82, 12.98], [0.0, 0.0, 14.98], [-9.88, 1.41, 14.98], [-9.88, 1.41, 16.97], [-8.47, 0.0, 16.97], [-11.28, 0.02, 18.98], [-9.88, 1.42, 18.98], [-9.84, 1.43, 20.99], [-11.26, 0.06, 21.02], [-0.05, 0.05, 22.94], [-10.2, 1.61, 23.43], [-0.0, 2.82, 7.08], [-9.88, 4.23, 7.02], [1.41, 4.23, 9.0], [0.0, 2.82, 9.01], [-8.47, 5.64, 10.99], [1.41, 4.23, 10.99], [1.41, 4.23, 12.98], [0.0, 5.64, 12.98], [0.0, 2.82, 14.98], [1.41, 4.23, 14.98], [1.41, 4.23, 16.97], [-8.47, 2.82, 16.97], [-0.0, 2.83, 18.96], [-9.87, 4.24, 18.96], [-9.83, 4.27, 20.94], [-0.04, 2.87, 20.95], [-0.03, 3.05, 22.77], [1.39, 4.3, 22.76], [-0.0, 5.64, 7.08], [1.41, 7.06, 7.02], [1.41, 7.06, 9.0], [0.0, 5.64, 9.01], [2.82, 8.47, 10.99], [1.41, 7.06, 10.99], [1.41, 7.06, 12.98], [0.0, 8.47, 12.98], [0.0, 5.64, 14.98], [1.41, 7.06, 14.98], [1.41, 7.06, 16.97], [-8.47, 5.64, 16.97], [0.02, 5.64, 18.94], [1.42, 7.06, 18.96], [1.38, 7.11, 20.97], [-0.04, 5.68, 20.95], [0.2, 5.73, 23.04], [1.4, 7.16, 22.78], [-2.75, 1.23, 35.99], [-0.78, 3.77, 34.82], [0.63, 8.0, 32.84], [-0.21, 2.07, 31.73], [-2.75, 1.23, 29.7], [-0.78, 3.75, 28.62], [0.68, 7.99, 26.78], [-0.22, 2.0, 25.48], [-5.01, 8.0, 35.99], [-5.86, 2.07, 34.82], [-4.45, 6.31, 32.84], [-5.29, 0.38, 31.73], [-5.02, 8.01, 29.71], [-5.85, 2.04, 28.6], [-4.44, 6.34, 26.73], [-5.21, 0.42, 25.42], [1.2, 6.31, 35.99], [-10.94, 0.38, 34.82], [-9.53, 4.61, 32.84], [-7.55, 7.15, 31.73], [1.19, 6.31, 29.7], [-10.93, 0.42, 28.63], [-9.55, 4.59, 26.74], [-7.5, 7.13, 25.7], [-3.88, 4.61, 35.99], [-1.91, 7.15, 34.82], [-3.32, 2.92, 32.84], [-1.34, 5.46, 31.73], [-3.88, 4.62, 29.69], [-1.92, 7.18, 28.61], [-3.34, 2.95, 26.77], [-1.35, 5.49, 25.63], [-8.96, 2.92, 35.99], [-6.99, 5.46, 34.82], [-8.4, 1.23, 32.84], [-6.42, 3.77, 31.73], [-8.96, 2.92, 29.7], [-6.99, 5.46, 28.66], [-8.39, 1.24, 26.76], [-6.51, 3.81, 25.68]], "largest_force_eV_per_A": 0.034}, "run_times": ["structure search with the learned potential PET-MAD and D3 (256 atoms): 295 s on 16 vCPUs (AMD EPYC).", "r²SCAN+rVV10 potentials and edges of a bulk crystal in our DFT code (2 atoms): 5 s on 16 vCPUs (AMD EPYC).", "HSE06 band edges of a bulk crystal in our DFT code (2 atoms): 6 s on 16 vCPUs (Intel Xeon).", "r²SCAN+rVV10 relaxation of a slab in our DFT code, 3 runs (40 to 256 atoms): 54 to 387 s each on 16 vCPUs (AMD EPYC, Intel Xeon).", "r²SCAN+rVV10 single point of a slab in our DFT code, 3 runs (40 to 256 atoms): 69 to 407 s each on 16 vCPUs (Intel Xeon)."]}